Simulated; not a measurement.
{"title": "Diffusion of C through fcc Co, as an interstitial", "series": ["C in elemental metals, between the sites", "Light impurities in fcc Co, between the sites"], "method": "Plane-wave PAW DFT in VASP 6.6.1, in a neutral periodic cell of the ideal crystal, of fixed size, with no spin–orbit coupling. The crystal is treated as wholly ferromagnetic, even above its Curie point, and RPBE leads since r²SCAN overstates such metals' magnetism. No other magnetic order was tried. The learned potentials PET-OMat-S 1.0 and PET-MAD-S 1.6 proposed structures and shaped the optimiser's steps, and give none of the values. RPBE relaxed them with quicker settings: a coarse 2×2×2 k-mesh, a smearing of 0.2 eV, a cutoff of 400 eV, and softer PAW datasets, some with fewer semicore shells. Those also gave the guest's force constants, by central differences with the host held still. Its final energies are single points at 500 eV, with the recommended or harder datasets, on a 6×6×6 mesh in the coarse mesh's density (Harris's energy), extrapolated from a smearing of 0.1 eV to none. For those each structure was given any symmetry that it had within 0.1 Å, and stretched to those datasets' lattice, which was relaxed at 800 eV. r²SCAN and PBEsol gave single points at those structures on the coarse mesh, stretched to each one's own lattice, and take RPBE's correction for the mesh and its force constants. Each relaxed its own gases and elements.", "search": "Between them the potentials found 7 forms and tried 25 paths. RPBE's runs on those that could matter numbered 4 for single points, 1 for relaxations and 2 for searches for saddles. Each new saddle that converged was followed down to its ends. Twenty random cases were searched again, harder and from another seed but with the same potentials. They gave no path that was over 0.02 eV (1%) lower. The guest may push out a host atom that stays near, but the crystal has no other defect. In a real film, grain boundaries are often much faster than the lattice.", "definitions": "A migration barrier is the highest saddle of the lowest path found on which the guest can travel without end in those directions, over its lowest form. Directions are on the conventional cell's three axes. The diffusivity is a lone interstitial's, from harmonic transition-state theory for each hop found, summed over the crystal's network of them. It counts only the guest's own vibrations, and leaves out the host's, tunnelling, recrossing, expansion, melting and changes of phase. The theory fails where a barrier is under a few kT, and an error of 0.1 eV is 0.75 decades at 400 °C. The activation energy and D₀ are those of the tangent to ln D against 1/kT. The permeability is the interstitials' steady flux times a film's thickness, with 1 bar of each named gas on one side and no guest on the other. It assumes a dilute solution, surfaces in equilibrium with the gases, and that no compound of the guest forms, so under a reactive gas it's only a coefficient, to be scaled down to the guest's real activity. A relaxation volume is the defect's swelling of the crystal at a fixed shape: the rise in the cell's pressure times its volume, over the bulk modulus for an even scaling of the perfect crystal. A free crystal's can differ much where the crystal is anisotropic or its atoms shift under pressure, and a small one even in sign. The strain energy is roughly what the even swelling would release, and hasn't been taken off.", "known_errors": "The main method was set against measurements of B, C, N or O in metals, few of which are the metals of chips: 17 activation energies were off by 11% on average (0.16 eV, at worst 0.59, and 8 too high), and their changes between hosts by 43%, with the right sign in 26 of the 27 large ones; 14 diffusivities were off by 1.3 decades on average (at worst 2.8, and 2 too high). That missed our marks for the diffusivities. Any other quantity here is unchecked. In tests, a still finer mesh moved barriers by up to 0.04 eV (3%) in eight cases, harder datasets at 600 eV by up to 0.01 eV (1%) in six, and a self-consistent density by as much in five. The fine mesh's own correction can be 0.2 eV (about 10%), so the path that the coarse one chose may not be quite the lowest. The cell's size wasn't tested. Relaxation volumes come from the coarse mesh, and were up to 12% off for five interstitials, and probably about 20% for copper's vacancy, though one doubtful test gave 50%. A hop that seemed to lie well under the highest had only one single point, which can miss its top.", "host": {"name": "fcc Co", "structure": "face-centred cubic", "space_group": "Fm-3m (225)", "RPBE lattice constants, Å": [3.554, 3.554, 3.554], "RPBE bulk modulus, under a uniform stretch with no relaxation, GPa": 189, "supercell": "108 sites, about 10 Å or more from their images", "moment, μB per atom": {"RPBE": 1.71, "r²SCAN": 1.88, "PBEsol": 1.6}}, "traps": "In RPBE, a vacancy binds this guest by 0.13 eV. Such traps lower the effective diffusivity, but not the steady permeation by interstitials.", "values": {"migration barrier in all three dimensions, eV": {"static": {"RPBE": 1.79, "r²SCAN": 1.65, "PBEsol": 2.0}, "with zero-point energies": {"RPBE": 1.75, "r²SCAN": 1.61, "PBEsol": 1.97}}, "agreement": "RPBE, r²SCAN and PBEsol put the lowest static barrier from 1.65 to 2.00 eV, a spread of 20% of RPBE's value.", "diffusivity": {"log₁₀ D, with D in m²/s": {"100 °C": {"RPBE": -29.6, "r²SCAN": -27.8, "PBEsol": -32.5}, "400 °C": {"RPBE": -18.9, "r²SCAN": -17.9, "PBEsol": -20.5}, "800 °C": {"RPBE": -13.9, "r²SCAN": -13.3, "PBEsol": -14.9}}, "activation energy at 400 °C, eV": {"RPBE": 1.78, "r²SCAN": 1.65, "PBEsol": 2.0}, "log₁₀ D₀ at 400 °C, with D₀ in m²/s": {"RPBE": -5.5, "r²SCAN": -5.5, "PBEsol": -5.5}}, "log₁₀ of the permeability, in atoms m⁻¹ s⁻¹": {"under CH₄ and H₂": {"100 °C": {"RPBE": -16.9, "r²SCAN": -27.7, "PBEsol": -13.9}, "400 °C": {"RPBE": 3.4, "r²SCAN": -2.6, "PBEsol": 5.0}, "800 °C": {"RPBE": 13.0, "r²SCAN": 9.3, "PBEsol": 14.0}}}}, "the lowest form, in RPBE": {"form": "The guest lies 1.78 Å from the nearest site, which is one of Co.", "guest's nearest atoms' distances, Å": {"Co": [1.88, 1.88, 1.88, 1.88, 1.88, 1.88]}, "guest's Bader charge, e": -0.93, "guest's Bader volume, Å³": 7.4, "guest's moment, μB": -0.11, "change in the cell's moment, μB": -3.2, "quanta of the guest's vibrations, meV": [74, 74, 74], "relaxation volume, Å³": 4.9, "strain energy of the fixed cell, eV": 0.01, "atoms around the guest (x y z from it, Å)": "Co 0.00 0.00 -1.88; Co 0.00 0.00 1.88; Co -1.88 0.00 0.00; Co 1.88 0.00 0.00; Co 0.00 -1.88 0.00; Co 0.00 1.88 0.00; Co -1.80 -1.80 -1.80; Co -1.80 1.80 -1.80; Co 1.80 -1.80 -1.80; Co 1.80 1.80 -1.80; Co -1.80 -1.80 1.80; Co -1.80 1.80 1.80; Co 1.80 -1.80 1.80; Co 1.80 1.80 1.80"}, "the highest saddle for travel in all three dimensions, in RPBE": {"on a hop in which": "the guest moves 2.51 Å", "form": "The guest lies 1.26 Å from the nearest site, which is one of Co.", "guest's nearest atoms' distances, Å": {"Co": [1.72, 1.72, 2.07, 2.07, 2.07, 2.07]}, "guest's Bader charge, e": -0.84, "guest's Bader volume, Å³": 7.9, "guest's moment, μB": -0.09, "change in the cell's moment, μB": -3.1, "quanta of the guest's vibrations across the path, meV": [34, 120], "relaxation volume, Å³": 7.4, "strain energy of the fixed cell, eV": 0.03, "atoms around the guest (x y z from it, Å)": "Co -1.21 0.00 -1.21; Co 1.21 0.00 1.21; Co 0.86 -1.67 -0.86; Co 0.86 1.67 -0.86; Co -0.86 -1.67 0.86; Co -0.86 1.67 0.86; Co 2.72 0.00 -0.89; Co 0.89 0.00 -2.72; Co -0.89 0.00 2.72; Co -2.72 0.00 0.89; Co -2.73 -1.83 -0.92; Co -2.73 1.83 -0.92; Co -0.92 -1.83 -2.73; Co -0.92 1.83 -2.73; Co 0.92 -1.83 2.73; Co 0.92 1.83 2.73; Co 2.73 -1.83 0.92; Co 2.73 1.83 0.92"}, "path": {"about": "These hops can be repeated without end, with any steps between forms that differ by under 0.35 Å, which are taken to have no barrier and aren't listed. Energies here are RPBE's with the quicker settings, which can be 0.1 eV or more off, over form A, which is the lowest. A form with no energy wasn't fully relaxed in DFT, and its shape may be a learned potential's.", "forms": {"A": {"energy, eV": 0.0, "form": "The guest lies 1.78 Å from the nearest site, which is one of Co.", "guest's nearest atoms' distances, Å": {"Co": [1.88, 1.88, 1.88, 1.88, 1.88, 1.88]}}}, "hops": [{"from": "A", "to": "A", "in which": "the guest moves 2.51 Å", "top, eV": 1.79}]}, "run_times": ["a perfect crystal, relaxed in r²SCAN in VASP, 3 runs (1 to 2 atoms): 68 to 189 s each on 32 vCPUs (AMD EPYC, Intel Xeon).", "a perfect crystal, relaxed in PBEsol in VASP, 3 runs (1 to 2 atoms): 49 to 140 s each on 32 vCPUs (AMD EPYC).", "a perfect crystal, relaxed in RPBE in VASP, 4 runs (1 to 2 atoms): 35 to 172 s each on 32 vCPUs (AMD EPYC, Intel Xeon).", "a reference gas, relaxed in r²SCAN in VASP, with its vibrations, 2 runs (2 to 5 atoms): 197 to 443 s each on 16 vCPUs (AMD EPYC).", "a reference gas, relaxed in PBEsol in VASP, with its vibrations, 2 runs (2 to 5 atoms): 195 to 223 s each on 16 vCPUs (AMD EPYC).", "a reference gas, relaxed in RPBE in VASP, with its vibrations, 2 runs (2 to 5 atoms): 90 to 269 s each on 16 vCPUs (AMD EPYC, Intel Xeon).", "single points in RPBE in VASP, with Bader charges by critic2, and RPBE's levels on the fine mesh, 3 runs (108 to 109 atoms): 2,041 to 5,273 s each on 32 vCPUs (AMD EPYC).", "a r²SCAN single point in VASP, on the coarse mesh, 3 runs (108 to 109 atoms): 3,872 to 7,261 s each on 16 vCPUs (AMD EPYC).", "a PBEsol single point in VASP, on the coarse mesh, 3 runs (108 to 109 atoms): 1,952 to 2,574 s each on 16 vCPUs (AMD EPYC).", "a search for forms and paths with the learned potential PET-OMat-S 1.0, which only proposes structures (109 atoms): 307 s on 8 vCPUs (AMD EPYC).", "a search for forms and paths with the learned potential PET-MAD-S 1.6, which only proposes structures (109 atoms): 683 s on 8 vCPUs (AMD EPYC).", "the choice of the next runs, with any further paths from the learned potential PET-OMat-S 1.0, 4 runs: 1 to 3 s each on 4 vCPUs (AMD EPYC).", "a RPBE single point in VASP, to screen a proposed structure, 4 runs (109 atoms): 1,127 to 1,256 s each on 16 vCPUs (AMD EPYC).", "a RPBE relaxation in VASP, with the guest's force constants (109 atoms): 2,328 s on 32 vCPUs (AMD EPYC).", "a RPBE search for a saddle in VASP, with the guest's force constants and a descent to its ends, 2 runs (109 atoms): 3,816 to 10,383 s each on 32 vCPUs (AMD EPYC, Intel Xeon)."]}